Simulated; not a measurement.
{"material": "F-43m BAs(110) on R-3c Al₂O₃(01-12)", "family": "junctions of semiconductors and insulators", "design": {"substrate": "Al2O3", "film": "BAs", "fit": 1}, "method": "One abrupt interface between two stoichiometric slabs in vacuum, at 0 K, with the film strained to the substrate. Indices are on the axes of each space group's standard setting. Each crystal was relaxed beforehand in r²SCAN+rVV10 in VASP. The learned potential PET-MAD ranked its faces and endings, and with D3 chose the arrangement, and but for magnetic metals and some other magnets set the film's thinning and inner displacements and each slab's far face, which DFT holds as they are. r²SCAN+rVV10 in our DFT code (PAW, 480 eV, dipole correction) relaxed up to 6 Å on each side of the interface, and the same atoms of each slab alone, for up to three pairs of endings. The values are those of the pair with the highest work of separation less the cost of its two cuts, which is the potential's less what the bare slabs gain in DFT. Band edges are those of the unstrained bulk crystals in HSE06, plus any spin–orbit shift from r²SCAN in VASP, lined up by the atoms' potentials in each slab's middle, and followed to the interface along any field there.", "check_against_measurements": {"summary": "The valence offsets were compared with published measurements on 103 pairs, whatever face was measured, and the conduction offsets on 40, many of them derived from measured gaps. They were 0.91 and 0.93 eV off (root mean square). Half of the valence offsets were within 0.38 eV, but 19 missed by over 1 eV, and the worst by 3.9 eV. Sorted afterwards, those with a face that is said to be made neutral by a partly filled plane, or with a warning of a field, did no better than predicting no change, and those with a gap of over 6 eV were about 1.2 eV off. The work and the dipole are unchecked. About a fifth of the library was added after this comparison: most of its magnets, ordered alloys and semimetals, every crystal of over 24 atoms, and those with Pr, Nd or a noble gas.", "properties": {"valence offset": {"bar": "missed, with a mean error in a change of 0.92 eV, against a bar of 0.35 and 1.76 for predicting no change", "least_change_taken_as_resolved": "0.95 eV"}, "conduction offset": {"bar": "missed, with a mean error in a change of 0.70 eV, against a bar of 0.35 and 1.42 for predicting no change", "least_change_taken_as_resolved": "0.95 eV"}}}, "known_limit": "Our DFT code often warns that a k-mesh, which is shifted off Γ, lacks the crystal's symmetry. For 107 bulk crystals with that warning, the HSE06 gaps were within 0.1 eV of VASP's. Its effect on the slabs is untested.", "warnings": ["Nothing tests how far the two crystals would react in time, or whether this interface could be grown. Other faces, endings or oxygen contents can give very different values."], "substrate": {"formula": "Al2O3", "space_group": "R-3c", "lattice_lengths_A": [4.749, 4.749, 12.952], "face": "(01-12)", "cells_in_the_ending": 1, "outer_planes_before_relaxing": "O₂, Al₂ at 0.4 Å, O₂ at 1.1 Å, Al₂ at 1.8 Å", "on_the_relaxed_bare_face": "each element's outermost atom lies at a depth of 0.0 Å for O and 0.4 Å for Al", "hse06_gap_eV": 8.2, "r2scan_rvv10_gap_without_spin_orbit_coupling_eV": 7.18, "spin_orbit_coupling_included": false, "bare_ionisation_energy_eV": 8.26, "bare_electron_affinity_eV": 0.06}, "film": {"formula": "BAs", "space_group": "F-43m", "lattice_lengths_A": [4.78, 4.78, 4.78], "face": "(110)", "cells_in_the_ending": 1, "outer_planes_before_relaxing": "BAs, BAs at 1.7 Å", "on_the_relaxed_bare_face": "each element's outermost atom lies at a depth of 0.0 Å for As and 0.5 Å for B", "note": "The lattice lengths are the unstrained crystal's, and the bare levels the strained film's.", "hse06_gap_eV": 1.75, "r2scan_rvv10_gap_without_spin_orbit_coupling_eV": 1.34, "spin_orbit_coupling_included": true, "bare_ionisation_energy_eV": 5.46, "bare_electron_affinity_eV": 3.7}, "fit": "3 cells of BAs(110) on 2 of Al₂O₃(01-12), with [001] along [2-1-10], in 48.6 Å² and 184 atoms; the film is strained by +0.9% and −0.7% in the plane and +0.2% along its normal", "values": {"valence_offset_eV": 4.72, "conduction_offset_eV": -1.72, "work_of_separation_J_per_m2": 1.12, "shortest_distance_across_A": 1.5, "interface_dipole_eV": 1.91, "alignment": "straddling (type I), with the lower conduction edge in BAs and the higher valence edge in BAs"}, "standard_errors": {}, "definitions": {"valence_offset_eV": "The film's valence edge less the substrate's.", "conduction_offset_eV": "The film's conduction edge less the substrate's.", "work_of_separation_J_per_m2": "The energy to part the interface into two relaxed slabs, with the film still strained.", "shortest_distance_across_A": "The shortest distance between an atom of the substrate and one of the film.", "interface_dipole_eV": "How far joining raises the film's levels against the substrate's, from where a common vacuum level puts them."}, "search": ["the learned potential PET-MAD, with D3's dispersion, relaxed 32 placings, and has a work of separation of 1.21 J/m² for this one", "Al₂O₃ ends, before relaxing and in one cell of its face, in O₂, Al₂ at 0.4 Å, O₂ at 1.1 Å, Al₂ at 1.8 Å", "BAs ends, before relaxing and in one cell of its face, in BAs, BAs at 1.7 Å"], "other_endings": [], "bonding": "shortest distance across 1.50 Å (B–O, the film's atom first); contacts within 1.17 times their covalent radii and 0.7 Å of both atoms' shortest: B–O 4.1 per nm² at 1.50–1.52 Å, As–Al 6.2 per nm² at 2.41–2.66 Å", "structure": {"cell_A": [[4.749, 0.0, 0.0], [0.0, 10.229, 0.0], [0.0, 0.0, 53.76]], "symbols": "O O Al Al O O Al Al O O O O Al Al O O Al Al O O O O Al Al O O Al Al O O O O Al Al O O Al Al O O O O Al Al O O Al Al O O O O Al Al O O Al Al O O O O Al Al O O Al Al O O O O Al Al O O Al Al O O O O Al Al O O Al Al O O O O Al Al O O Al Al O O B As B As B As B As B As B As B As B As B As B As B As B As B As B As B As B As B As B As B As B As B As B As B As B As B As B As B As B As B As B As B As B As B As B As B As B As B As B As B As B As B As B As", "substrate_atoms": 100, "positions_from_the_learned_potential_A": [[3.14, 1.02, 6.86], [3.98, 3.57, 6.86], [4.61, 0.12, 7.27], [2.51, 2.68, 7.27], [1.44, 4.15, 7.78], [0.93, 1.6, 7.78], [2.36, 0.47, 8.55], [0.02, 3.03, 8.55], [4.01, 4.85, 9.0], [3.11, 2.29, 9.0], [0.74, 3.12, 10.28], [1.64, 0.56, 10.28], [2.38, 2.35, 10.66], [4.75, 4.91, 10.66], [3.83, 1.23, 11.37], [3.29, 3.79, 11.37], [0.0, 2.68, 12.08], [2.37, 0.12, 12.08], [1.65, 1.91, 12.43], [0.73, 4.47, 12.43], [3.1, 0.21, 13.78], [4.02, 2.76, 13.78], [4.75, 4.55, 14.14], [2.37, 2.0, 14.14], [1.45, 3.44, 14.84], [0.92, 0.88, 14.84], [2.37, 4.88, 15.55], [0.0, 2.32, 15.55], [4.02, 4.11, 15.91], [3.1, 1.56, 15.91], [0.73, 2.41, 17.25], [1.65, 4.97, 17.25], [2.37, 1.64, 17.61], [4.75, 4.2, 17.61], [3.83, 0.51, 18.35], [3.29, 3.07, 18.3], [4.74, 1.98, 19.03], [2.36, 4.53, 19.0], [1.65, 1.17, 19.38], [0.72, 3.75, 19.37], [3.11, 4.59, 20.62], [4.03, 1.98, 20.72], [4.73, 3.86, 21.09], [2.36, 1.32, 21.04], [1.49, 2.73, 21.77], [0.96, 0.22, 21.9], [2.45, 4.2, 22.4], [0.03, 1.75, 22.64], [3.98, 3.36, 22.73], [3.34, 0.75, 23.29], [3.14, 6.13, 6.86], [3.98, 8.69, 6.86], [4.61, 5.24, 7.27], [2.51, 7.79, 7.27], [1.44, 9.27, 7.78], [0.93, 6.71, 7.78], [2.36, 5.59, 8.55], [0.02, 8.15, 8.55], [4.01, 9.96, 9.0], [3.11, 7.41, 9.0], [0.74, 8.23, 10.28], [1.64, 5.68, 10.28], [2.38, 7.46, 10.66], [4.75, 10.02, 10.66], [3.83, 6.35, 11.37], [3.29, 8.91, 11.37], [0.0, 7.79, 12.08], [2.37, 5.23, 12.08], [1.65, 7.02, 12.43], [0.73, 9.58, 12.43], [3.1, 5.32, 13.78], [4.02, 7.88, 13.78], [4.75, 9.67, 14.14], [2.37, 7.11, 14.14], [1.45, 8.55, 14.84], [0.92, 6.0, 14.84], [2.37, 10.0, 15.55], [0.0, 7.44, 15.55], [4.02, 9.23, 15.91], [3.1, 6.67, 15.91], [0.73, 7.53, 17.25], [1.65, 10.08, 17.25], [2.37, 6.76, 17.61], [4.75, 9.32, 17.61], [3.83, 5.66, 18.31], [3.31, 8.21, 18.34], [4.74, 7.08, 19.06], [2.4, 9.65, 19.03], [1.64, 6.34, 19.4], [0.77, 8.89, 19.39], [3.13, 9.75, 20.91], [3.98, 7.29, 20.77], [0.07, 9.0, 21.04], [2.37, 6.42, 21.13], [1.32, 7.89, 21.93], [0.94, 5.28, 21.79], [2.34, 9.3, 22.63], [4.72, 6.65, 22.69], [3.6, 8.17, 23.46], [3.15, 5.84, 22.7], [0.09, 2.72, 46.38], [3.84, 1.02, 46.9], [2.73, 1.01, 45.07], [1.57, 2.72, 45.05], [0.35, 2.72, 43.35], [3.92, 1.02, 43.36], [2.73, 1.02, 41.67], [1.55, 2.72, 41.67], [0.36, 2.72, 39.98], [3.92, 1.02, 39.98], [2.73, 1.02, 38.28], [1.55, 2.72, 38.28], [0.36, 2.72, 36.59], [3.92, 1.02, 36.59], [2.73, 1.02, 34.89], [1.55, 2.72, 34.89], [0.36, 2.72, 33.2], [3.92, 1.02, 33.2], [2.73, 1.02, 31.51], [1.55, 2.72, 31.51], [0.36, 2.72, 29.81], [3.92, 1.02, 29.81], [2.74, 1.02, 28.1], [1.54, 2.73, 28.13], [0.35, 2.71, 26.45], [3.95, 1.01, 26.4], [2.78, 0.95, 24.68], [1.48, 2.61, 24.72], [0.09, 6.13, 46.38], [3.84, 4.43, 46.9], [2.73, 4.42, 45.07], [1.57, 6.13, 45.05], [0.35, 6.13, 43.35], [3.92, 4.43, 43.36], [2.73, 4.42, 41.67], [1.55, 6.13, 41.67], [0.36, 6.13, 39.98], [3.92, 4.43, 39.98], [2.73, 4.42, 38.28], [1.55, 6.13, 38.28], [0.36, 6.13, 36.59], [3.92, 4.43, 36.59], [2.73, 4.42, 34.89], [1.55, 6.13, 34.89], [0.36, 6.13, 33.2], [3.92, 4.43, 33.2], [2.73, 4.42, 31.51], [1.55, 6.13, 31.51], [0.36, 6.13, 29.81], [3.92, 4.43, 29.81], [2.73, 4.42, 28.13], [1.55, 6.12, 28.14], [0.35, 6.15, 26.46], [3.91, 4.43, 26.4], [2.38, 4.41, 25.02], [1.48, 6.22, 24.74], [0.09, 9.54, 46.38], [3.84, 7.84, 46.9], [2.73, 7.83, 45.07], [1.57, 9.54, 45.05], [0.35, 9.54, 43.35], [3.92, 7.84, 43.36], [2.73, 7.83, 41.67], [1.55, 9.54, 41.67], [0.36, 9.54, 39.98], [3.92, 7.84, 39.98], [2.73, 7.83, 38.28], [1.55, 9.54, 38.28], [0.36, 9.54, 36.59], [3.92, 7.84, 36.59], [2.73, 7.83, 34.89], [1.55, 9.54, 34.89], [0.36, 9.54, 33.2], [3.92, 7.84, 33.2], [2.73, 7.83, 31.51], [1.55, 9.54, 31.51], [0.36, 9.54, 29.81], [3.92, 7.84, 29.81], [2.72, 7.83, 28.12], [1.56, 9.54, 28.15], [0.35, 9.53, 26.49], [3.95, 7.83, 26.46], [2.86, 7.91, 24.73], [1.55, 9.53, 24.9]], "relaxed_positions_A": [[3.14, 1.02, 6.86], [3.98, 3.57, 6.86], [4.61, 0.12, 7.27], [2.51, 2.68, 7.27], [1.44, 4.15, 7.78], [0.93, 1.6, 7.78], [2.36, 0.47, 8.55], [0.02, 3.03, 8.55], [4.01, 4.85, 9.0], [3.11, 2.29, 9.0], [0.74, 3.12, 10.28], [1.64, 0.56, 10.28], [2.38, 2.35, 10.66], [4.75, 4.91, 10.66], [3.83, 1.23, 11.37], [3.29, 3.79, 11.37], [0.0, 2.68, 12.08], [2.37, 0.12, 12.08], [1.65, 1.91, 12.43], [0.73, 4.47, 12.43], [3.1, 0.21, 13.78], [4.02, 2.76, 13.78], [4.75, 4.55, 14.14], [2.37, 2.0, 14.14], [1.45, 3.44, 14.84], [0.92, 0.88, 14.84], [2.37, 4.88, 15.55], [0.0, 2.32, 15.55], [4.02, 4.11, 15.91], [3.1, 1.56, 15.91], [0.73, 2.41, 17.25], [1.65, 4.97, 17.25], [2.37, 1.64, 17.61], [4.75, 4.2, 17.61], [3.83, 0.51, 18.34], [3.29, 3.08, 18.3], [4.74, 1.98, 19.03], [2.36, 4.53, 19.0], [1.65, 1.18, 19.38], [0.72, 3.75, 19.37], [3.11, 4.59, 20.62], [4.02, 1.99, 20.72], [4.73, 3.85, 21.09], [2.36, 1.32, 21.05], [1.48, 2.73, 21.76], [0.96, 0.23, 21.89], [2.45, 4.2, 22.37], [0.03, 1.76, 22.66], [3.97, 3.37, 22.74], [3.34, 0.75, 23.29], [3.14, 6.13, 6.86], [3.98, 8.69, 6.86], [4.61, 5.24, 7.27], [2.51, 7.79, 7.27], [1.44, 9.27, 7.78], [0.93, 6.71, 7.78], [2.36, 5.59, 8.55], [0.02, 8.15, 8.55], [4.01, 9.96, 9.0], [3.11, 7.41, 9.0], [0.74, 8.23, 10.28], [1.64, 5.68, 10.28], [2.38, 7.46, 10.66], [4.75, 10.02, 10.66], [3.83, 6.35, 11.37], [3.29, 8.91, 11.37], [0.0, 7.79, 12.08], [2.37, 5.23, 12.08], [1.65, 7.02, 12.43], [0.73, 9.58, 12.43], [3.1, 5.32, 13.78], [4.02, 7.88, 13.78], [4.75, 9.67, 14.14], [2.37, 7.11, 14.14], [1.45, 8.55, 14.84], [0.92, 6.0, 14.84], [2.37, 10.0, 15.55], [0.0, 7.44, 15.55], [4.02, 9.23, 15.91], [3.1, 6.67, 15.91], [0.73, 7.53, 17.25], [1.65, 10.08, 17.25], [2.37, 6.76, 17.61], [4.75, 9.32, 17.61], [3.83, 5.66, 18.3], [3.31, 8.21, 18.34], [4.73, 7.08, 19.06], [2.4, 9.65, 19.04], [1.64, 6.34, 19.4], [0.76, 8.89, 19.39], [3.13, 9.74, 20.9], [3.98, 7.29, 20.77], [0.07, 9.0, 21.05], [2.36, 6.43, 21.13], [1.32, 7.89, 21.93], [0.93, 5.27, 21.78], [2.34, 9.31, 22.64], [4.71, 6.65, 22.7], [3.61, 8.16, 23.45], [3.14, 5.83, 22.7], [0.11, 2.7, 46.42], [3.86, 1.0, 46.94], [2.75, 1.0, 45.11], [1.59, 2.7, 45.09], [0.37, 2.7, 43.39], [3.94, 1.0, 43.41], [2.76, 1.0, 41.71], [1.57, 2.7, 41.71], [0.38, 2.7, 40.02], [3.95, 1.0, 40.02], [2.76, 1.0, 38.33], [1.57, 2.7, 38.32], [0.38, 2.7, 36.63], [3.95, 1.0, 36.63], [2.76, 1.0, 34.94], [1.57, 2.7, 34.94], [0.38, 2.7, 33.24], [3.95, 1.0, 33.24], [2.76, 1.0, 31.55], [1.57, 2.7, 31.55], [0.38, 2.7, 29.85], [3.95, 1.0, 29.85], [2.76, 1.0, 28.14], [1.57, 2.71, 28.16], [0.37, 2.7, 26.49], [3.97, 0.98, 26.43], [2.81, 0.94, 24.7], [1.5, 2.57, 24.74], [0.11, 6.11, 46.42], [3.86, 4.41, 46.94], [2.75, 4.41, 45.11], [1.59, 6.11, 45.09], [0.37, 6.11, 43.39], [3.94, 4.41, 43.41], [2.76, 4.41, 41.71], [1.57, 6.11, 41.71], [0.38, 6.11, 40.02], [3.95, 4.41, 40.02], [2.76, 4.41, 38.33], [1.57, 6.11, 38.32], [0.38, 6.11, 36.63], [3.95, 4.41, 36.63], [2.76, 4.41, 34.94], [1.57, 6.11, 34.94], [0.38, 6.11, 33.24], [3.95, 4.41, 33.24], [2.76, 4.41, 31.55], [1.57, 6.11, 31.55], [0.38, 6.11, 29.85], [3.95, 4.41, 29.85], [2.74, 4.41, 28.18], [1.56, 6.1, 28.17], [0.37, 6.13, 26.5], [3.91, 4.41, 26.44], [2.39, 4.41, 25.06], [1.49, 6.22, 24.75], [0.11, 9.52, 46.42], [3.86, 7.82, 46.94], [2.75, 7.82, 45.11], [1.59, 9.52, 45.09], [0.37, 9.52, 43.39], [3.94, 7.82, 43.41], [2.76, 7.82, 41.71], [1.57, 9.52, 41.71], [0.38, 9.52, 40.02], [3.95, 7.82, 40.02], [2.76, 7.82, 38.33], [1.57, 9.52, 38.32], [0.38, 9.52, 36.63], [3.95, 7.82, 36.63], [2.76, 7.82, 34.94], [1.57, 9.52, 34.94], [0.38, 9.52, 33.24], [3.95, 7.82, 33.24], [2.76, 7.82, 31.55], [1.57, 9.52, 31.55], [0.38, 9.52, 29.85], [3.95, 7.82, 29.85], [2.75, 7.81, 28.16], [1.58, 9.52, 28.18], [0.38, 9.51, 26.54], [3.96, 7.82, 26.48], [2.89, 7.91, 24.74], [1.57, 9.52, 24.91]], "largest_force_eV_per_A": 0.078}, "run_times": ["structure search with the learned potential PET-MAD and D3 (184 atoms): 757 s on 16 vCPUs (AMD EPYC).", "r²SCAN+rVV10 potentials and edges of a bulk crystal in our DFT code, 2 runs (2 to 10 atoms): 4 to 8 s each on 16 vCPUs (AMD EPYC).", "HSE06 band edges of a bulk crystal in our DFT code, 2 runs (2 to 10 atoms): 8 to 20 s each on 16 vCPUs (Intel Xeon).", "r²SCAN+rVV10 relaxation of a slab in our DFT code, 3 runs (84 to 184 atoms): 56 to 375 s each on 16 vCPUs (AMD EPYC).", "r²SCAN+rVV10 single point of a slab in our DFT code, 3 runs (84 to 184 atoms): 78 to 138 s each on 16 vCPUs (AMD EPYC, Intel Xeon)."]}